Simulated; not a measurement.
{"series": "Thermal ALD on Ru(0001) from Ru(CH2CHCHCH2)(CO)3", "what_changes": "the co-reactant", "about": "These values are gathered from the members' own records, and the series may have further members that aren't given here. A pair of members is compared in the methods that have both. The methods disagree on it if two put it in opposite orders, each by more than any stated margin, and it's otherwise too close to tell if one is within that margin. Signs are counted likewise. A percentage is null where the mean size is within the margin. Agreement between methods doesn't show that they're right.", "quantities": [{"quantity": "the lowest temperature at which the film grows, limited or not, in K", "methods_and_checks": ["Our own mean-field simulations of thermal ALD on one face of the film, every 25 °C from 50 to 650 °C, with rate constants from plane-wave DFT: rev-vdW-DF2's structures and vibrations, and each functional's single points. Doses are 10 Pa of the precursor for 2 s and 100 Pa of each co-reactant for 10 s. optB88-vdW is close kin to rev-vdW-DF2, and RPBE has no dispersion, which can give a molecule a false barrier to landing. The model has only the film's own surface and buries free carbon only where a quantity says so, so it can miss the decomposition that ends a real window. It assumes that by-products never return, so that an uphill cycle can run, that a dose of Si or B limits itself, and that just one layer of a compound film can react in a cycle, and mixes freely. It also assumes that H and a co-reactant's own species don't crowd the precursor's, though in DFT's layers they do. Many windows rest on that, so a note gives rev-vdW-DF2's value with shared crowding where it differs. Each cycle has its own list of steps, whose choice can change a carbon-bearing precursor's growth hundreds of times, and decide whether there is any. A full layer can jam, since a step's products need their whole size in it, which can give a false lack of growth. Growth can be very sensitive to those sizes: making one residue 7% smaller cut one cycle's a hundredfold, and giving fragments that differ only in H their own sizes, in place of one, moved some onsets by over 200 K, in several functionals alike. Growth counts as the film's where it's near its composition, the precursor doesn't go on depositing with its residues, and no one foreign solid stays favoured, with over one atom a nm² of its foreign elements on the face, through all the doses (in unlimited growth, the precursor's) of the last cycle, or of most of the last ones where they swing. One usually is after some dose, so a real film may be impure. Growth doesn't count as self-limited where a longer dose of the precursor, or of a co-reactant with Al or Zn, was found to raise the deposit steeply, to several layers. All four functionals put every checked deposition from a halide, a carbonyl or RuO4 too far uphill, by about half of its enthalpy's mean size, so a lack of growth, or etching, may be false even where they agree. This model missed our pass mark against published processes (70% of each outcome right, and temperatures within 50 K, better than guessing their median and 75% in order). So did an earlier version, whose cases guided its changes. It ran at its own doses, on flat faces, and is fitted to no case, but wasn't built blind to any. Growth counted, self-limited or not, at any temperature that the paper tried, unless one foreign solid stayed favoured. The figures are rev-vdW-DF2's. Its new cases are too few for a pass. Of 6 processes that grew the metal, it grew it in 3, but all of those are just old cases with one more dose. In 6 that grew an oxide or a nitride, it grew no metal, but nothing else either. For 7 precursors, its temperatures of decomposition were a mean 219 K from the published ones (42% of the absolute temperature; +162 K with its sign), or 120 K (23%; +40 K) if their carbon can become graphite, against 85 K for guessing their median. Many of the published ones are only upper bounds, and one is disputed. On the old cases, which are no test of the changes, it grew the metal in 19 of the 24 that did (RPBE in 4, and rev-vdW-DF2 in 2 if every adsorbate crowds every other), and wrongly in 3 of the 11 that didn't. It was off by 78 K (16%; +58 K) in 18 lowest reported temperatures of growth, against 47 K for guessing, and by 267 K (50%; +255 K) in 8 of decomposition, or 126 K (24%; +37 K) with graphite, against 86 K. Temperatures outside 50 to 650 °C count as those ends, and without graphite 9 of the 15 precursors didn't decompose below 650 °C. Most of the processes that grew the metal burn the ligands of Ru, Rh or Ir, and none confirms the model's growth from a chloride, or of a silicide or an aluminide. The model also missed our pass mark on published processes for Co, Cu, Ni, Pt, W and four nitrides, with no silicide or aluminide among them. They were listed beforehand, but the model was then changed after runs on closely related cycles, and a few weren't calculated. In rev-vdW-DF2 it grew the metal in 13 of 15 that did (7 if every adsorbate crowds every other, and 4 in RPBE), though two of those were only a Cu precursor's own decomposition. The count stayed at 13 until more of nitrogen's steps were added, which made it 14, but that came after these results had been seen, so the gain is no test. It grew the metal in just 2 of 12 more that had been set aside as poorer tests. It grew a conducting nitride in 2 of 10 that did, and only from 450 °C. Of 28 that gave an oxide, another nitride or nothing, it wrongly grew the conductor in 11 (4 with that crowding), and nothing in 14. With O₂ or O₃ as the only co-reactant, all 12 processes of Co, Cu, Ni and W really gave oxides, but it gave the metal in 7. It was off by a mean 122 K (23% of the absolute temperature; +89 K with its sign) in 11 lowest reported temperatures of growth, most of all on the nitrides, against 79 K for guessing their median. In 11 temperatures of decomposition, many only bounds and none on Cu or Ni, it was off by 264 K (51%; +264 K), or 135 K (26%; +84 K) with graphite, against 66 K. Those figures count as 650 °C the 2 that didn't grow below that, and the 7 that didn't decompose (1 with graphite)."], "members": [{"member": "(CH3)2NNH2", "note": "None up to 923 K in rev-vdW-DF2, r²SCAN+rVV10, optB88-vdW and RPBE. With shared crowding, 798 K. The cycles already deposit from 648 K in rev-vdW-DF2 (solid C), 723 K in r²SCAN+rVV10 (solid C), 573 K in optB88-vdW (solid C) and 848 K in RPBE (solid C), and only the favouring of that solid keeps this from counting. How much of it would form wasn't calculated. As the precursor lands, a ligand already lets go of much of its hold on the metal, so its binding includes that, and its first barriers aren't those of the whole molecule. Whether a search finds such a form is partly chance, and can make similar precursors' binding differ by over 2 eV. The precursor's carbon has no sink in the model's main runs, so any that stays shuts the face, and limits the growth by assumption. A lack of deposition by the precursor alone, or a window's upper end, is therefore no sign that it's stable. In the other limit, if its carbon can also become graphite with no barrier, which may be too easy, the precursor alone first goes on depositing at 250 °C in rev-vdW-DF2. Only bare C atoms and chains become graphite, so any other fragments can jam the face, and delay that by over 100 K."}, {"member": "(CH3)3CNH2", "note": "None up to 923 K in rev-vdW-DF2, r²SCAN+rVV10, optB88-vdW and RPBE. As the precursor lands, a ligand already lets go of much of its hold on the metal, so its binding includes that, and its first barriers aren't those of the whole molecule. Whether a search finds such a form is partly chance, and can make similar precursors' binding differ by over 2 eV. The precursor's carbon has no sink in the model's main runs, so any that stays shuts the face, and limits the growth by assumption. A lack of deposition by the precursor alone, or a window's upper end, is therefore no sign that it's stable. In the other limit, if its carbon can also become graphite with no barrier, which may be too easy, the precursor alone first goes on depositing at 250 °C in rev-vdW-DF2. Only bare C atoms and chains become graphite, so any other fragments can jam the face, and delay that by over 100 K."}, {"member": "CH3CH(CH3)OH", "note": "None up to 923 K in rev-vdW-DF2, r²SCAN+rVV10, optB88-vdW and RPBE. As the precursor lands, a ligand already lets go of much of its hold on the metal, so its binding includes that, and its first barriers aren't those of the whole molecule. Whether a search finds such a form is partly chance, and can make similar precursors' binding differ by over 2 eV. The precursor's carbon has no sink in the model's main runs, so any that stays shuts the face, and limits the growth by assumption. A lack of deposition by the precursor alone, or a window's upper end, is therefore no sign that it's stable. In the other limit, if its carbon can also become graphite with no barrier, which may be too easy, the precursor alone first goes on depositing at 250 °C in rev-vdW-DF2. Only bare C atoms and chains become graphite, so any other fragments can jam the face, and delay that by over 100 K."}, {"member": "CH3CH2I and then H2", "note": "None up to 923 K in rev-vdW-DF2 and optB88-vdW. The cycles already deposit from 598 K in rev-vdW-DF2 (solid C), 598 K in optB88-vdW (solid C) and 498 K in RPBE (solid C), and only the favouring of that solid keeps this from counting. How much of it would form wasn't calculated. As the precursor lands, a ligand already lets go of much of its hold on the metal, so its binding includes that, and its first barriers aren't those of the whole molecule. Whether a search finds such a form is partly chance, and can make similar precursors' binding differ by over 2 eV. The precursor's carbon has no sink in the model's main runs, so any that stays shuts the face, and limits the growth by assumption. A lack of deposition by the precursor alone, or a window's upper end, is therefore no sign that it's stable. In the other limit, if its carbon can also become graphite with no barrier, which may be too easy, the precursor alone first goes on depositing at 250 °C in rev-vdW-DF2. Only bare C atoms and chains become graphite, so any other fragments can jam the face, and delay that by over 100 K.", "r²SCAN+rVV10": 623.0, "RPBE": 923.0}, {"member": "CH3CH2OH", "note": "None up to 923 K in rev-vdW-DF2, r²SCAN+rVV10, optB88-vdW and RPBE. As the precursor lands, a ligand already lets go of much of its hold on the metal, so its binding includes that, and its first barriers aren't those of the whole molecule. Whether a search finds such a form is partly chance, and can make similar precursors' binding differ by over 2 eV. The precursor's carbon has no sink in the model's main runs, so any that stays shuts the face, and limits the growth by assumption. A lack of deposition by the precursor alone, or a window's upper end, is therefore no sign that it's stable. In the other limit, if its carbon can also become graphite with no barrier, which may be too easy, the precursor alone first goes on depositing at 250 °C in rev-vdW-DF2. Only bare C atoms and chains become graphite, so any other fragments can jam the face, and delay that by over 100 K."}, {"member": "CH3OH", "note": "None up to 923 K in rev-vdW-DF2, r²SCAN+rVV10, optB88-vdW and RPBE. As the precursor lands, a ligand already lets go of much of its hold on the metal, so its binding includes that, and its first barriers aren't those of the whole molecule. Whether a search finds such a form is partly chance, and can make similar precursors' binding differ by over 2 eV. The precursor's carbon has no sink in the model's main runs, so any that stays shuts the face, and limits the growth by assumption. A lack of deposition by the precursor alone, or a window's upper end, is therefore no sign that it's stable. In the other limit, if its carbon can also become graphite with no barrier, which may be too easy, the precursor alone first goes on depositing at 250 °C in rev-vdW-DF2. Only bare C atoms and chains become graphite, so any other fragments can jam the face, and delay that by over 100 K."}, {"member": "H2", "note": "None up to 923 K in rev-vdW-DF2 and optB88-vdW. The cycles already deposit from 598 K in rev-vdW-DF2 (solid C), 573 K in optB88-vdW (solid C) and 498 K in RPBE (solid C), and only the favouring of that solid keeps this from counting. How much of it would form wasn't calculated. As the precursor lands, a ligand already lets go of much of its hold on the metal, so its binding includes that, and its first barriers aren't those of the whole molecule. Whether a search finds such a form is partly chance, and can make similar precursors' binding differ by over 2 eV. The precursor's carbon has no sink in the model's main runs, so any that stays shuts the face, and limits the growth by assumption. A lack of deposition by the precursor alone, or a window's upper end, is therefore no sign that it's stable. In the other limit, if its carbon can also become graphite with no barrier, which may be too easy, the precursor alone first goes on depositing at 250 °C in rev-vdW-DF2. Only bare C atoms and chains become graphite, so any other fragments can jam the face, and delay that by over 100 K.", "r²SCAN+rVV10": 623.0, "RPBE": 923.0}, {"member": "H2O", "note": "With shared crowding, none. The cycles already deposit from 548 K in rev-vdW-DF2 (solid C), 573 K in r²SCAN+rVV10 (solid C), 548 K in optB88-vdW (solid C) and 598 K in RPBE (solid C), and only the favouring of that solid keeps this from counting. How much of it would form wasn't calculated. At 350 °C rev-vdW-DF2 favours solid C after Ru(CH2CHCHCH2)(CO)3, by 0.97 eV an atom; and RuO2 after H2O, by 0.19 eV an atom. The model keeps such atoms on top, for another dose to remove, so a real film may be less pure, or that solid. As the precursor lands, a ligand already lets go of much of its hold on the metal, so its binding includes that, and its first barriers aren't those of the whole molecule. Whether a search finds such a form is partly chance, and can make similar precursors' binding differ by over 2 eV. The precursor's carbon has no sink in the model's main runs, so any that stays shuts the face, and limits the growth by assumption. A lack of deposition by the precursor alone, or a window's upper end, is therefore no sign that it's stable. In the other limit, if its carbon can also become graphite with no barrier, which may be too easy, the precursor alone first goes on depositing at 250 °C in rev-vdW-DF2. Only bare C atoms and chains become graphite, so any other fragments can jam the face, and delay that by over 100 K. At 250 °C in rev-vdW-DF2 the cycles don't settle, but swing, and their mean is given. Such swings need the model's uniform layer, and may not be real.", "rev-vdW-DF2": 573.0, "r²SCAN+rVV10": 623.0, "optB88-vdW": 598.0, "RPBE": 748.0}, {"member": "HCHO", "note": "None up to 923 K in rev-vdW-DF2, r²SCAN+rVV10, optB88-vdW and RPBE. The cycles already deposit from 723 K in rev-vdW-DF2 (solid C), 773 K in r²SCAN+rVV10 (solid C), 698 K in optB88-vdW (solid C) and 723 K in RPBE (solid C), and only the favouring of that solid keeps this from counting. How much of it would form wasn't calculated. As the precursor lands, a ligand already lets go of much of its hold on the metal, so its binding includes that, and its first barriers aren't those of the whole molecule. Whether a search finds such a form is partly chance, and can make similar precursors' binding differ by over 2 eV. The precursor's carbon has no sink in the model's main runs, so any that stays shuts the face, and limits the growth by assumption. A lack of deposition by the precursor alone, or a window's upper end, is therefore no sign that it's stable. In the other limit, if its carbon can also become graphite with no barrier, which may be too easy, the precursor alone first goes on depositing at 250 °C in rev-vdW-DF2. Only bare C atoms and chains become graphite, so any other fragments can jam the face, and delay that by over 100 K."}, {"member": "HCOOH", "note": "With shared crowding, 698 K. The cycles already deposit from 573 K in rev-vdW-DF2 (solid C), 598 K in r²SCAN+rVV10 (solid C), 573 K in optB88-vdW (solid C) and 773 K in RPBE (solid C), and only the favouring of that solid keeps this from counting. How much of it would form wasn't calculated. At 400 °C rev-vdW-DF2 favours solid C after Ru(CH2CHCHCH2)(CO)3, by 1.00 eV an atom. The model keeps such atoms on top, for another dose to remove, so a real film may be less pure, or that solid. As the precursor lands, a ligand already lets go of much of its hold on the metal, so its binding includes that, and its first barriers aren't those of the whole molecule. Whether a search finds such a form is partly chance, and can make similar precursors' binding differ by over 2 eV. The precursor's carbon has no sink in the model's main runs, so any that stays shuts the face, and limits the growth by assumption. A lack of deposition by the precursor alone, or a window's upper end, is therefore no sign that it's stable. In the other limit, if its carbon can also become graphite with no barrier, which may be too easy, the precursor alone first goes on depositing at 250 °C in rev-vdW-DF2. Only bare C atoms and chains become graphite, so any other fragments can jam the face, and delay that by over 100 K.", "rev-vdW-DF2": 648.0, "r²SCAN+rVV10": 673.0, "optB88-vdW": 648.0, "RPBE": 873.0}, {"member": "HI and then H2", "note": "None up to 923 K in rev-vdW-DF2 and optB88-vdW. The cycles already deposit from 598 K in rev-vdW-DF2 (solid C), 598 K in optB88-vdW (solid C) and 498 K in RPBE (solid C), and only the favouring of that solid keeps this from counting. How much of it would form wasn't calculated. As the precursor lands, a ligand already lets go of much of its hold on the metal, so its binding includes that, and its first barriers aren't those of the whole molecule. Whether a search finds such a form is partly chance, and can make similar precursors' binding differ by over 2 eV. The precursor's carbon has no sink in the model's main runs, so any that stays shuts the face, and limits the growth by assumption. A lack of deposition by the precursor alone, or a window's upper end, is therefore no sign that it's stable. In the other limit, if its carbon can also become graphite with no barrier, which may be too easy, the precursor alone first goes on depositing at 250 °C in rev-vdW-DF2. Only bare C atoms and chains become graphite, so any other fragments can jam the face, and delay that by over 100 K.", "r²SCAN+rVV10": 623.0, "RPBE": 923.0}, {"member": "N2H4", "note": "With shared crowding, 773 K. The cycles already deposit from 623 K in rev-vdW-DF2 (solid C) and 623 K in RPBE (solid C), and only the favouring of that solid keeps this from counting. How much of it would form wasn't calculated. At 400 °C rev-vdW-DF2 favours solid C after Ru(CH2CHCHCH2)(CO)3, by 1.02 eV an atom. The model keeps such atoms on top, for another dose to remove, so a real film may be less pure, or that solid. As the precursor lands, a ligand already lets go of much of its hold on the metal, so its binding includes that, and its first barriers aren't those of the whole molecule. Whether a search finds such a form is partly chance, and can make similar precursors' binding differ by over 2 eV. The precursor's carbon has no sink in the model's main runs, so any that stays shuts the face, and limits the growth by assumption. A lack of deposition by the precursor alone, or a window's upper end, is therefore no sign that it's stable. In the other limit, if its carbon can also become graphite with no barrier, which may be too easy, the precursor alone first goes on depositing at 250 °C in rev-vdW-DF2. Only bare C atoms and chains become graphite, so any other fragments can jam the face, and delay that by over 100 K. At 350 °C in rev-vdW-DF2 the cycles don't settle, but swing, and their mean is given. Such swings need the model's uniform layer, and may not be real.", "rev-vdW-DF2": 648.0, "r²SCAN+rVV10": 673.0, "optB88-vdW": 623.0, "RPBE": 673.0}, {"member": "N2O", "note": "With shared crowding, none. The cycles already deposit from 548 K in rev-vdW-DF2 (solid C), 573 K in r²SCAN+rVV10 (solid C), 548 K in optB88-vdW (solid C) and 623 K in RPBE (solid C), and only the favouring of that solid keeps this from counting. How much of it would form wasn't calculated. At 350 °C rev-vdW-DF2 favours solid C after Ru(CH2CHCHCH2)(CO)3, by 0.97 eV an atom; and RuO2 after N2O, by 0.04 eV an atom. The model keeps such atoms on top, for another dose to remove, so a real film may be less pure, or that solid. As the precursor lands, a ligand already lets go of much of its hold on the metal, so its binding includes that, and its first barriers aren't those of the whole molecule. Whether a search finds such a form is partly chance, and can make similar precursors' binding differ by over 2 eV. The precursor's carbon has no sink in the model's main runs, so any that stays shuts the face, and limits the growth by assumption. A lack of deposition by the precursor alone, or a window's upper end, is therefore no sign that it's stable. In the other limit, if its carbon can also become graphite with no barrier, which may be too easy, the precursor alone first goes on depositing at 250 °C in rev-vdW-DF2. Only bare C atoms and chains become graphite, so any other fragments can jam the face, and delay that by over 100 K.", "rev-vdW-DF2": 573.0, "r²SCAN+rVV10": 623.0, "optB88-vdW": 598.0, "RPBE": 723.0}, {"member": "NH3", "note": "With shared crowding, none. The cycles already deposit from 673 K in rev-vdW-DF2 (solid C), 698 K in r²SCAN+rVV10 (solid C), 648 K in optB88-vdW (solid C) and 773 K in RPBE (solid C), and only the favouring of that solid keeps this from counting. How much of it would form wasn't calculated. As the precursor lands, a ligand already lets go of much of its hold on the metal, so its binding includes that, and its first barriers aren't those of the whole molecule. Whether a search finds such a form is partly chance, and can make similar precursors' binding differ by over 2 eV. The precursor's carbon has no sink in the model's main runs, so any that stays shuts the face, and limits the growth by assumption. A lack of deposition by the precursor alone, or a window's upper end, is therefore no sign that it's stable. In the other limit, if its carbon can also become graphite with no barrier, which may be too easy, the precursor alone first goes on depositing at 250 °C in rev-vdW-DF2. Only bare C atoms and chains become graphite, so any other fragments can jam the face, and delay that by over 100 K.", "rev-vdW-DF2": 698.0, "r²SCAN+rVV10": 723.0, "optB88-vdW": 698.0, "RPBE": 923.0}, {"member": "NH3 and then H2", "note": "With shared crowding, none. The cycles already deposit from 598 K in rev-vdW-DF2 (solid C), 598 K in optB88-vdW (solid C) and 498 K in RPBE (solid C), and only the favouring of that solid keeps this from counting. How much of it would form wasn't calculated. As the precursor lands, a ligand already lets go of much of its hold on the metal, so its binding includes that, and its first barriers aren't those of the whole molecule. Whether a search finds such a form is partly chance, and can make similar precursors' binding differ by over 2 eV. The precursor's carbon has no sink in the model's main runs, so any that stays shuts the face, and limits the growth by assumption. A lack of deposition by the precursor alone, or a window's upper end, is therefore no sign that it's stable. In the other limit, if its carbon can also become graphite with no barrier, which may be too easy, the precursor alone first goes on depositing at 250 °C in rev-vdW-DF2. Only bare C atoms and chains become graphite, so any other fragments can jam the face, and delay that by over 100 K.", "rev-vdW-DF2": 698.0, "r²SCAN+rVV10": 623.0, "optB88-vdW": 698.0, "RPBE": 898.0}, {"member": "O2", "note": "With shared crowding, none. The cycles already deposit from 373 K in rev-vdW-DF2 (solid RuO2), 373 K in r²SCAN+rVV10 (solid RuO2) and 448 K in RPBE (solid C), and only the favouring of that solid keeps this from counting. How much of it would form wasn't calculated. At 275 °C rev-vdW-DF2 favours solid C after Ru(CH2CHCHCH2)(CO)3, by 1.00 eV an atom; and RuO2 after O2, by 0.70 eV an atom. The model keeps such atoms on top, for another dose to remove, so a real film may be less pure, or that solid. As the precursor lands, a ligand already lets go of much of its hold on the metal, so its binding includes that, and its first barriers aren't those of the whole molecule. Whether a search finds such a form is partly chance, and can make similar precursors' binding differ by over 2 eV. The precursor's carbon has no sink in the model's main runs, so any that stays shuts the face, and limits the growth by assumption. A lack of deposition by the precursor alone, or a window's upper end, is therefore no sign that it's stable. In the other limit, if its carbon can also become graphite with no barrier, which may be too easy, the precursor alone first goes on depositing at 250 °C in rev-vdW-DF2. Only bare C atoms and chains become graphite, so any other fragments can jam the face, and delay that by over 100 K. RuO2 leaves as fast as its vapour pressure in the model allows at 500 °C in RPBE. That rate is an upper bound, and the pressure can be several powers of ten off, so any etching, onset or end of growth there is unsure.", "rev-vdW-DF2": 398.0, "r²SCAN+rVV10": 398.0, "optB88-vdW": 498.0, "RPBE": 473.0}, {"member": "O2 and then CH3OH", "note": "With shared crowding, 698 K. The cycles already deposit from 473 K in optB88-vdW (solid C) and 423 K in RPBE (solid C), and only the favouring of that solid keeps this from counting. How much of it would form wasn't calculated. At 250 °C rev-vdW-DF2 favours solid C after Ru(CH2CHCHCH2)(CO)3, by 0.99 eV an atom; and RuO2 after O2, by 0.72 eV an atom; and C after CH3OH, by 0.32 eV an atom. The model keeps such atoms on top, for another dose to remove, so a real film may be less pure, or that solid. As the precursor lands, a ligand already lets go of much of its hold on the metal, so its binding includes that, and its first barriers aren't those of the whole molecule. Whether a search finds such a form is partly chance, and can make similar precursors' binding differ by over 2 eV. The precursor's carbon has no sink in the model's main runs, so any that stays shuts the face, and limits the growth by assumption. A lack of deposition by the precursor alone, or a window's upper end, is therefore no sign that it's stable. In the other limit, if its carbon can also become graphite with no barrier, which may be too easy, the precursor alone first goes on depositing at 250 °C in rev-vdW-DF2. Only bare C atoms and chains become graphite, so any other fragments can jam the face, and delay that by over 100 K. RuO2 leaves as fast as its vapour pressure in the model allows at 500 °C in RPBE. That rate is an upper bound, and the pressure can be several powers of ten off, so any etching, onset or end of growth there is unsure.", "rev-vdW-DF2": 373.0, "r²SCAN+rVV10": 373.0, "optB88-vdW": 498.0, "RPBE": 473.0}, {"member": "O2 and then H2", "note": "With shared crowding, 698 K. The cycles already deposit from 373 K in r²SCAN+rVV10 (solid RuO2) and 398 K in RPBE (solid C), and only the favouring of that solid keeps this from counting. How much of it would form wasn't calculated. At 250 °C rev-vdW-DF2 favours solid C after Ru(CH2CHCHCH2)(CO)3, by 0.99 eV an atom; and RuO2 after O2, by 0.72 eV an atom. The model keeps such atoms on top, for another dose to remove, so a real film may be less pure, or that solid. As the precursor lands, a ligand already lets go of much of its hold on the metal, so its binding includes that, and its first barriers aren't those of the whole molecule. Whether a search finds such a form is partly chance, and can make similar precursors' binding differ by over 2 eV. The precursor's carbon has no sink in the model's main runs, so any that stays shuts the face, and limits the growth by assumption. A lack of deposition by the precursor alone, or a window's upper end, is therefore no sign that it's stable. In the other limit, if its carbon can also become graphite with no barrier, which may be too easy, the precursor alone first goes on depositing at 250 °C in rev-vdW-DF2. Only bare C atoms and chains become graphite, so any other fragments can jam the face, and delay that by over 100 K. RuO2 leaves as fast as its vapour pressure in the model allows at 500 °C in RPBE. That rate is an upper bound, and the pressure can be several powers of ten off, so any etching, onset or end of growth there is unsure.", "rev-vdW-DF2": 373.0, "r²SCAN+rVV10": 423.0, "optB88-vdW": 498.0, "RPBE": 473.0}, {"member": "O2 and then NH3", "note": "With shared crowding, 848 K. The cycles already deposit from 373 K in r²SCAN+rVV10 (solid RuO2), 473 K in optB88-vdW (solid C) and 423 K in RPBE (solid C), and only the favouring of that solid keeps this from counting. How much of it would form wasn't calculated. At 275 °C rev-vdW-DF2 favours solid C after Ru(CH2CHCHCH2)(CO)3, by 1.00 eV an atom; and RuO2 after O2, by 0.70 eV an atom; and RuO2 after NH3, by 0.45 eV an atom. The model keeps such atoms on top, for another dose to remove, so a real film may be less pure, or that solid. As the precursor lands, a ligand already lets go of much of its hold on the metal, so its binding includes that, and its first barriers aren't those of the whole molecule. Whether a search finds such a form is partly chance, and can make similar precursors' binding differ by over 2 eV. The precursor's carbon has no sink in the model's main runs, so any that stays shuts the face, and limits the growth by assumption. A lack of deposition by the precursor alone, or a window's upper end, is therefore no sign that it's stable. In the other limit, if its carbon can also become graphite with no barrier, which may be too easy, the precursor alone first goes on depositing at 250 °C in rev-vdW-DF2. Only bare C atoms and chains become graphite, so any other fragments can jam the face, and delay that by over 100 K. RuO2 leaves as fast as its vapour pressure in the model allows at 500 °C in RPBE. That rate is an upper bound, and the pressure can be several powers of ten off, so any etching, onset or end of growth there is unsure.", "rev-vdW-DF2": 398.0, "r²SCAN+rVV10": 423.0, "optB88-vdW": 498.0, "RPBE": 473.0}, {"member": "O3", "note": "With shared crowding, none. The cycles already deposit from 373 K in rev-vdW-DF2 (solid RuO2), 373 K in r²SCAN+rVV10 (solid RuO2) and 448 K in RPBE (solid C), and only the favouring of that solid keeps this from counting. How much of it would form wasn't calculated. At 275 °C rev-vdW-DF2 favours solid C after Ru(CH2CHCHCH2)(CO)3, by 1.00 eV an atom; and RuO2 after O3, by 0.82 eV an atom. The model keeps such atoms on top, for another dose to remove, so a real film may be less pure, or that solid. As the precursor lands, a ligand already lets go of much of its hold on the metal, so its binding includes that, and its first barriers aren't those of the whole molecule. Whether a search finds such a form is partly chance, and can make similar precursors' binding differ by over 2 eV. The precursor's carbon has no sink in the model's main runs, so any that stays shuts the face, and limits the growth by assumption. A lack of deposition by the precursor alone, or a window's upper end, is therefore no sign that it's stable. In the other limit, if its carbon can also become graphite with no barrier, which may be too easy, the precursor alone first goes on depositing at 250 °C in rev-vdW-DF2. Only bare C atoms and chains become graphite, so any other fragments can jam the face, and delay that by over 100 K.", "rev-vdW-DF2": 398.0, "r²SCAN+rVV10": 398.0, "optB88-vdW": 498.0, "RPBE": 473.0}, {"member": "O3 and then H2", "note": "With shared crowding, 698 K. The cycles already deposit from 373 K in r²SCAN+rVV10 (solid RuO2), 373 K in optB88-vdW (solid RuO2) and 373 K in RPBE (solid RuO2), and only the favouring of that solid keeps this from counting. How much of it would form wasn't calculated. At 250 °C rev-vdW-DF2 favours solid C after Ru(CH2CHCHCH2)(CO)3, by 0.99 eV an atom; and RuO2 after O3, by 0.84 eV an atom. The model keeps such atoms on top, for another dose to remove, so a real film may be less pure, or that solid. As the precursor lands, a ligand already lets go of much of its hold on the metal, so its binding includes that, and its first barriers aren't those of the whole molecule. Whether a search finds such a form is partly chance, and can make similar precursors' binding differ by over 2 eV. The precursor's carbon has no sink in the model's main runs, so any that stays shuts the face, and limits the growth by assumption. A lack of deposition by the precursor alone, or a window's upper end, is therefore no sign that it's stable. In the other limit, if its carbon can also become graphite with no barrier, which may be too easy, the precursor alone first goes on depositing at 250 °C in rev-vdW-DF2. Only bare C atoms and chains become graphite, so any other fragments can jam the face, and delay that by over 100 K. At 100 °C in optB88-vdW the cycles don't settle, but swing, and their mean is given. Such swings need the model's uniform layer, and may not be real.", "rev-vdW-DF2": 373.0, "r²SCAN+rVV10": 423.0, "optB88-vdW": 498.0, "RPBE": 448.0}, {"member": "chd", "note": "None up to 923 K in rev-vdW-DF2, r²SCAN+rVV10, optB88-vdW and RPBE. In rev-vdW-DF2 and optB88-vdW it may lie at a temperature above 673 K whose equations couldn't be integrated. The cycles already deposit from 823 K in RPBE (solid C), and only the favouring of that solid keeps this from counting. How much of it would form wasn't calculated. As the precursor lands, a ligand already lets go of much of its hold on the metal, so its binding includes that, and its first barriers aren't those of the whole molecule. Whether a search finds such a form is partly chance, and can make similar precursors' binding differ by over 2 eV. The precursor's carbon has no sink in the model's main runs, so any that stays shuts the face, and limits the growth by assumption. A lack of deposition by the precursor alone, or a window's upper end, is therefore no sign that it's stable. In the other limit, if its carbon can also become graphite with no barrier, which may be too easy, the precursor alone first goes on depositing at 250 °C in rev-vdW-DF2. Only bare C atoms and chains become graphite, so any other fragments can jam the face, and delay that by over 100 K. At 375 °C in RPBE the cycles don't settle, but swing, and their mean is given. Such swings need the model's uniform layer, and may not be real."}], "agreement": {"margin": 25.0, "all methods but RPBE": {"on_each_member's_sign": {"agree": 12, "disagree": 0}, "on_each_pair's_order": {"agree": 42, "disagree": 2, "too_close_to_tell": 22}}, "all methods": {"on_each_member's_sign": {"agree": 15, "disagree": 0}, "on_each_pair's_order": {"agree": 60, "disagree": 10, "too_close_to_tell": 35}}, "rev-vdW-DF2 against r²SCAN+rVV10": {"on_each_member's_sign": {"agree": 12, "disagree": 0}, "on_each_pair's_order": {"agree": 44, "disagree": 2, "too_close_to_tell": 20}, "mean_difference": -18.8, "mean_absolute_difference_as_percent_of_the_mean_size": 5.9, "mean_absolute_difference_in_changes_between_members_as_percent_of_their_mean_size": 24.1}, "optB88-vdW against r²SCAN+rVV10": {"on_each_member's_sign": {"agree": 12, "disagree": 0}, "on_each_pair's_order": {"agree": 42, "disagree": 2, "too_close_to_tell": 22}, "mean_difference": 39.6, "mean_absolute_difference_as_percent_of_the_mean_size": 12.2, "mean_absolute_difference_in_changes_between_members_as_percent_of_their_mean_size": 47.0}, "RPBE against r²SCAN+rVV10": {"on_each_member's_sign": {"agree": 15, "disagree": 0}, "on_each_pair's_order": {"agree": 60, "disagree": 9, "too_close_to_tell": 36}, "mean_difference": 145.0, "mean_absolute_difference_as_percent_of_the_mean_size": 26.4, "mean_absolute_difference_in_changes_between_members_as_percent_of_their_mean_size": 90.0}}}, {"quantity": "the width of the film's window of self-limited growth up to 400 °C, in K (25 for each temperature in it)", "methods_and_checks": ["Our own mean-field simulations of thermal ALD on one face of the film, every 25 °C from 50 to 650 °C, with rate constants from plane-wave DFT: rev-vdW-DF2's structures and vibrations, and each functional's single points. Doses are 10 Pa of the precursor for 2 s and 100 Pa of each co-reactant for 10 s. optB88-vdW is close kin to rev-vdW-DF2, and RPBE has no dispersion, which can give a molecule a false barrier to landing. The model has only the film's own surface and buries free carbon only where a quantity says so, so it can miss the decomposition that ends a real window. It assumes that by-products never return, so that an uphill cycle can run, that a dose of Si or B limits itself, and that just one layer of a compound film can react in a cycle, and mixes freely. It also assumes that H and a co-reactant's own species don't crowd the precursor's, though in DFT's layers they do. Many windows rest on that, so a note gives rev-vdW-DF2's value with shared crowding where it differs. Each cycle has its own list of steps, whose choice can change a carbon-bearing precursor's growth hundreds of times, and decide whether there is any. A full layer can jam, since a step's products need their whole size in it, which can give a false lack of growth. Growth can be very sensitive to those sizes: making one residue 7% smaller cut one cycle's a hundredfold, and giving fragments that differ only in H their own sizes, in place of one, moved some onsets by over 200 K, in several functionals alike. Growth counts as the film's where it's near its composition, the precursor doesn't go on depositing with its residues, and no one foreign solid stays favoured, with over one atom a nm² of its foreign elements on the face, through all the doses (in unlimited growth, the precursor's) of the last cycle, or of most of the last ones where they swing. One usually is after some dose, so a real film may be impure. Growth doesn't count as self-limited where a longer dose of the precursor, or of a co-reactant with Al or Zn, was found to raise the deposit steeply, to several layers. All four functionals put every checked deposition from a halide, a carbonyl or RuO4 too far uphill, by about half of its enthalpy's mean size, so a lack of growth, or etching, may be false even where they agree. This model missed our pass mark against published processes (70% of each outcome right, and temperatures within 50 K, better than guessing their median and 75% in order). So did an earlier version, whose cases guided its changes. It ran at its own doses, on flat faces, and is fitted to no case, but wasn't built blind to any. Growth counted, self-limited or not, at any temperature that the paper tried, unless one foreign solid stayed favoured. The figures are rev-vdW-DF2's. Its new cases are too few for a pass. Of 6 processes that grew the metal, it grew it in 3, but all of those are just old cases with one more dose. In 6 that grew an oxide or a nitride, it grew no metal, but nothing else either. For 7 precursors, its temperatures of decomposition were a mean 219 K from the published ones (42% of the absolute temperature; +162 K with its sign), or 120 K (23%; +40 K) if their carbon can become graphite, against 85 K for guessing their median. Many of the published ones are only upper bounds, and one is disputed. On the old cases, which are no test of the changes, it grew the metal in 19 of the 24 that did (RPBE in 4, and rev-vdW-DF2 in 2 if every adsorbate crowds every other), and wrongly in 3 of the 11 that didn't. It was off by 78 K (16%; +58 K) in 18 lowest reported temperatures of growth, against 47 K for guessing, and by 267 K (50%; +255 K) in 8 of decomposition, or 126 K (24%; +37 K) with graphite, against 86 K. Temperatures outside 50 to 650 °C count as those ends, and without graphite 9 of the 15 precursors didn't decompose below 650 °C. Most of the processes that grew the metal burn the ligands of Ru, Rh or Ir, and none confirms the model's growth from a chloride, or of a silicide or an aluminide. The model also missed our pass mark on published processes for Co, Cu, Ni, Pt, W and four nitrides, with no silicide or aluminide among them. They were listed beforehand, but the model was then changed after runs on closely related cycles, and a few weren't calculated. In rev-vdW-DF2 it grew the metal in 13 of 15 that did (7 if every adsorbate crowds every other, and 4 in RPBE), though two of those were only a Cu precursor's own decomposition. The count stayed at 13 until more of nitrogen's steps were added, which made it 14, but that came after these results had been seen, so the gain is no test. It grew the metal in just 2 of 12 more that had been set aside as poorer tests. It grew a conducting nitride in 2 of 10 that did, and only from 450 °C. Of 28 that gave an oxide, another nitride or nothing, it wrongly grew the conductor in 11 (4 with that crowding), and nothing in 14. With O₂ or O₃ as the only co-reactant, all 12 processes of Co, Cu, Ni and W really gave oxides, but it gave the metal in 7. It was off by a mean 122 K (23% of the absolute temperature; +89 K with its sign) in 11 lowest reported temperatures of growth, most of all on the nitrides, against 79 K for guessing their median. In 11 temperatures of decomposition, many only bounds and none on Cu or Ni, it was off by 264 K (51%; +264 K), or 135 K (26%; +84 K) with graphite, against 66 K. Those figures count as 650 °C the 2 that didn't grow below that, and the 7 that didn't decompose (1 with graphite)."], "members": [{"member": "(CH3)2NNH2", "note": "As the precursor lands, a ligand already lets go of much of its hold on the metal, so its binding includes that, and its first barriers aren't those of the whole molecule. Whether a search finds such a form is partly chance, and can make similar precursors' binding differ by over 2 eV. The precursor's carbon has no sink in the model's main runs, so any that stays shuts the face, and limits the growth by assumption. A lack of deposition by the precursor alone, or a window's upper end, is therefore no sign that it's stable. In the other limit, if its carbon can also become graphite with no barrier, which may be too easy, the precursor alone first goes on depositing at 250 °C in rev-vdW-DF2. Only bare C atoms and chains become graphite, so any other fragments can jam the face, and delay that by over 100 K.", "rev-vdW-DF2": 0.0, "r²SCAN+rVV10": 0.0, "optB88-vdW": 0.0, "RPBE": 0.0}, {"member": "(CH3)3CNH2", "note": "As the precursor lands, a ligand already lets go of much of its hold on the metal, so its binding includes that, and its first barriers aren't those of the whole molecule. Whether a search finds such a form is partly chance, and can make similar precursors' binding differ by over 2 eV. The precursor's carbon has no sink in the model's main runs, so any that stays shuts the face, and limits the growth by assumption. A lack of deposition by the precursor alone, or a window's upper end, is therefore no sign that it's stable. In the other limit, if its carbon can also become graphite with no barrier, which may be too easy, the precursor alone first goes on depositing at 250 °C in rev-vdW-DF2. Only bare C atoms and chains become graphite, so any other fragments can jam the face, and delay that by over 100 K.", "rev-vdW-DF2": 0.0, "r²SCAN+rVV10": 0.0, "optB88-vdW": 0.0, "RPBE": 0.0}, {"member": "CH3CH(CH3)OH", "note": "As the precursor lands, a ligand already lets go of much of its hold on the metal, so its binding includes that, and its first barriers aren't those of the whole molecule. Whether a search finds such a form is partly chance, and can make similar precursors' binding differ by over 2 eV. The precursor's carbon has no sink in the model's main runs, so any that stays shuts the face, and limits the growth by assumption. A lack of deposition by the precursor alone, or a window's upper end, is therefore no sign that it's stable. In the other limit, if its carbon can also become graphite with no barrier, which may be too easy, the precursor alone first goes on depositing at 250 °C in rev-vdW-DF2. Only bare C atoms and chains become graphite, so any other fragments can jam the face, and delay that by over 100 K.", "rev-vdW-DF2": 0.0, "r²SCAN+rVV10": 0.0, "optB88-vdW": 0.0, "RPBE": 0.0}, {"member": "CH3CH2I and then H2", "note": "As the precursor lands, a ligand already lets go of much of its hold on the metal, so its binding includes that, and its first barriers aren't those of the whole molecule. Whether a search finds such a form is partly chance, and can make similar precursors' binding differ by over 2 eV. The precursor's carbon has no sink in the model's main runs, so any that stays shuts the face, and limits the growth by assumption. A lack of deposition by the precursor alone, or a window's upper end, is therefore no sign that it's stable. In the other limit, if its carbon can also become graphite with no barrier, which may be too easy, the precursor alone first goes on depositing at 250 °C in rev-vdW-DF2. Only bare C atoms and chains become graphite, so any other fragments can jam the face, and delay that by over 100 K.", "rev-vdW-DF2": 0.0, "r²SCAN+rVV10": 75.0, "optB88-vdW": 0.0, "RPBE": 0.0}, {"member": "CH3CH2OH", "note": "As the precursor lands, a ligand already lets go of much of its hold on the metal, so its binding includes that, and its first barriers aren't those of the whole molecule. Whether a search finds such a form is partly chance, and can make similar precursors' binding differ by over 2 eV. The precursor's carbon has no sink in the model's main runs, so any that stays shuts the face, and limits the growth by assumption. A lack of deposition by the precursor alone, or a window's upper end, is therefore no sign that it's stable. In the other limit, if its carbon can also become graphite with no barrier, which may be too easy, the precursor alone first goes on depositing at 250 °C in rev-vdW-DF2. Only bare C atoms and chains become graphite, so any other fragments can jam the face, and delay that by over 100 K.", "rev-vdW-DF2": 0.0, "r²SCAN+rVV10": 0.0, "optB88-vdW": 0.0, "RPBE": 0.0}, {"member": "CH3OH", "note": "As the precursor lands, a ligand already lets go of much of its hold on the metal, so its binding includes that, and its first barriers aren't those of the whole molecule. Whether a search finds such a form is partly chance, and can make similar precursors' binding differ by over 2 eV. The precursor's carbon has no sink in the model's main runs, so any that stays shuts the face, and limits the growth by assumption. A lack of deposition by the precursor alone, or a window's upper end, is therefore no sign that it's stable. In the other limit, if its carbon can also become graphite with no barrier, which may be too easy, the precursor alone first goes on depositing at 250 °C in rev-vdW-DF2. Only bare C atoms and chains become graphite, so any other fragments can jam the face, and delay that by over 100 K.", "rev-vdW-DF2": 0.0, "r²SCAN+rVV10": 0.0, "optB88-vdW": 0.0, "RPBE": 0.0}, {"member": "H2", "note": "As the precursor lands, a ligand already lets go of much of its hold on the metal, so its binding includes that, and its first barriers aren't those of the whole molecule. Whether a search finds such a form is partly chance, and can make similar precursors' binding differ by over 2 eV. The precursor's carbon has no sink in the model's main runs, so any that stays shuts the face, and limits the growth by assumption. A lack of deposition by the precursor alone, or a window's upper end, is therefore no sign that it's stable. In the other limit, if its carbon can also become graphite with no barrier, which may be too easy, the precursor alone first goes on depositing at 250 °C in rev-vdW-DF2. Only bare C atoms and chains become graphite, so any other fragments can jam the face, and delay that by over 100 K.", "rev-vdW-DF2": 0.0, "r²SCAN+rVV10": 75.0, "optB88-vdW": 0.0, "RPBE": 0.0}, {"member": "H2O", "note": "With shared crowding, 0 K. The precursor's own deposition leaves 0 K of rev-vdW-DF2's window if its carbon can also become graphite with no barrier. At 350 °C rev-vdW-DF2 favours solid C after Ru(CH2CHCHCH2)(CO)3, by 0.97 eV an atom; and RuO2 after H2O, by 0.19 eV an atom. The model keeps such atoms on top, for another dose to remove, so a real film may be less pure, or that solid. As the precursor lands, a ligand already lets go of much of its hold on the metal, so its binding includes that, and its first barriers aren't those of the whole molecule. Whether a search finds such a form is partly chance, and can make similar precursors' binding differ by over 2 eV. The precursor's carbon has no sink in the model's main runs, so any that stays shuts the face, and limits the growth by assumption. A lack of deposition by the precursor alone, or a window's upper end, is therefore no sign that it's stable. In the other limit, if its carbon can also become graphite with no barrier, which may be too easy, the precursor alone first goes on depositing at 250 °C in rev-vdW-DF2. Only bare C atoms and chains become graphite, so any other fragments can jam the face, and delay that by over 100 K. At 250 °C in rev-vdW-DF2 the cycles don't settle, but swing, and their mean is given. Such swings need the model's uniform layer, and may not be real.", "rev-vdW-DF2": 125.0, "r²SCAN+rVV10": 75.0, "optB88-vdW": 100.0, "RPBE": 0.0}, {"member": "HCHO", "note": "As the precursor lands, a ligand already lets go of much of its hold on the metal, so its binding includes that, and its first barriers aren't those of the whole molecule. Whether a search finds such a form is partly chance, and can make similar precursors' binding differ by over 2 eV. The precursor's carbon has no sink in the model's main runs, so any that stays shuts the face, and limits the growth by assumption. A lack of deposition by the precursor alone, or a window's upper end, is therefore no sign that it's stable. In the other limit, if its carbon can also become graphite with no barrier, which may be too easy, the precursor alone first goes on depositing at 250 °C in rev-vdW-DF2. Only bare C atoms and chains become graphite, so any other fragments can jam the face, and delay that by over 100 K.", "rev-vdW-DF2": 0.0, "r²SCAN+rVV10": 0.0, "optB88-vdW": 0.0, "RPBE": 0.0}, {"member": "HCOOH", "note": "With shared crowding, 0 K. The precursor's own deposition leaves 0 K of rev-vdW-DF2's window if its carbon can also become graphite with no barrier. At 400 °C rev-vdW-DF2 favours solid C after Ru(CH2CHCHCH2)(CO)3, by 1.00 eV an atom. The model keeps such atoms on top, for another dose to remove, so a real film may be less pure, or that solid. As the precursor lands, a ligand already lets go of much of its hold on the metal, so its binding includes that, and its first barriers aren't those of the whole molecule. Whether a search finds such a form is partly chance, and can make similar precursors' binding differ by over 2 eV. The precursor's carbon has no sink in the model's main runs, so any that stays shuts the face, and limits the growth by assumption. A lack of deposition by the precursor alone, or a window's upper end, is therefore no sign that it's stable. In the other limit, if its carbon can also become graphite with no barrier, which may be too easy, the precursor alone first goes on depositing at 250 °C in rev-vdW-DF2. Only bare C atoms and chains become graphite, so any other fragments can jam the face, and delay that by over 100 K.", "rev-vdW-DF2": 50.0, "r²SCAN+rVV10": 25.0, "optB88-vdW": 50.0, "RPBE": 0.0}, {"member": "HI and then H2", "note": "As the precursor lands, a ligand already lets go of much of its hold on the metal, so its binding includes that, and its first barriers aren't those of the whole molecule. Whether a search finds such a form is partly chance, and can make similar precursors' binding differ by over 2 eV. The precursor's carbon has no sink in the model's main runs, so any that stays shuts the face, and limits the growth by assumption. A lack of deposition by the precursor alone, or a window's upper end, is therefore no sign that it's stable. In the other limit, if its carbon can also become graphite with no barrier, which may be too easy, the precursor alone first goes on depositing at 250 °C in rev-vdW-DF2. Only bare C atoms and chains become graphite, so any other fragments can jam the face, and delay that by over 100 K.", "rev-vdW-DF2": 0.0, "r²SCAN+rVV10": 75.0, "optB88-vdW": 0.0, "RPBE": 0.0}, {"member": "N2H4", "note": "With shared crowding, 0 K. The precursor's own deposition leaves 0 K of rev-vdW-DF2's window if its carbon can also become graphite with no barrier. At 400 °C rev-vdW-DF2 favours solid C after Ru(CH2CHCHCH2)(CO)3, by 1.02 eV an atom. The model keeps such atoms on top, for another dose to remove, so a real film may be less pure, or that solid. As the precursor lands, a ligand already lets go of much of its hold on the metal, so its binding includes that, and its first barriers aren't those of the whole molecule. Whether a search finds such a form is partly chance, and can make similar precursors' binding differ by over 2 eV. The precursor's carbon has no sink in the model's main runs, so any that stays shuts the face, and limits the growth by assumption. A lack of deposition by the precursor alone, or a window's upper end, is therefore no sign that it's stable. In the other limit, if its carbon can also become graphite with no barrier, which may be too easy, the precursor alone first goes on depositing at 250 °C in rev-vdW-DF2. Only bare C atoms and chains become graphite, so any other fragments can jam the face, and delay that by over 100 K. At 350 °C in rev-vdW-DF2 the cycles don't settle, but swing, and their mean is given. Such swings need the model's uniform layer, and may not be real.", "rev-vdW-DF2": 50.0, "r²SCAN+rVV10": 25.0, "optB88-vdW": 75.0, "RPBE": 25.0}, {"member": "N2O", "note": "With shared crowding, 0 K. The precursor's own deposition leaves 0 K of rev-vdW-DF2's window if its carbon can also become graphite with no barrier. At 350 °C rev-vdW-DF2 favours solid C after Ru(CH2CHCHCH2)(CO)3, by 0.97 eV an atom; and RuO2 after N2O, by 0.04 eV an atom. The model keeps such atoms on top, for another dose to remove, so a real film may be less pure, or that solid. As the precursor lands, a ligand already lets go of much of its hold on the metal, so its binding includes that, and its first barriers aren't those of the whole molecule. Whether a search finds such a form is partly chance, and can make similar precursors' binding differ by over 2 eV. The precursor's carbon has no sink in the model's main runs, so any that stays shuts the face, and limits the growth by assumption. A lack of deposition by the precursor alone, or a window's upper end, is therefore no sign that it's stable. In the other limit, if its carbon can also become graphite with no barrier, which may be too easy, the precursor alone first goes on depositing at 250 °C in rev-vdW-DF2. Only bare C atoms and chains become graphite, so any other fragments can jam the face, and delay that by over 100 K.", "rev-vdW-DF2": 125.0, "r²SCAN+rVV10": 75.0, "optB88-vdW": 100.0, "RPBE": 0.0}, {"member": "NH3", "note": "As the precursor lands, a ligand already lets go of much of its hold on the metal, so its binding includes that, and its first barriers aren't those of the whole molecule. Whether a search finds such a form is partly chance, and can make similar precursors' binding differ by over 2 eV. The precursor's carbon has no sink in the model's main runs, so any that stays shuts the face, and limits the growth by assumption. A lack of deposition by the precursor alone, or a window's upper end, is therefore no sign that it's stable. In the other limit, if its carbon can also become graphite with no barrier, which may be too easy, the precursor alone first goes on depositing at 250 °C in rev-vdW-DF2. Only bare C atoms and chains become graphite, so any other fragments can jam the face, and delay that by over 100 K.", "rev-vdW-DF2": 0.0, "r²SCAN+rVV10": 0.0, "optB88-vdW": 0.0, "RPBE": 0.0}, {"member": "NH3 and then H2", "note": "As the precursor lands, a ligand already lets go of much of its hold on the metal, so its binding includes that, and its first barriers aren't those of the whole molecule. Whether a search finds such a form is partly chance, and can make similar precursors' binding differ by over 2 eV. The precursor's carbon has no sink in the model's main runs, so any that stays shuts the face, and limits the growth by assumption. A lack of deposition by the precursor alone, or a window's upper end, is therefore no sign that it's stable. In the other limit, if its carbon can also become graphite with no barrier, which may be too easy, the precursor alone first goes on depositing at 250 °C in rev-vdW-DF2. Only bare C atoms and chains become graphite, so any other fragments can jam the face, and delay that by over 100 K.", "rev-vdW-DF2": 0.0, "r²SCAN+rVV10": 75.0, "optB88-vdW": 0.0, "RPBE": 0.0}, {"member": "O2", "note": "With shared crowding, 0 K. The precursor's own deposition leaves 125 K of rev-vdW-DF2's window if its carbon can also become graphite with no barrier. At 275 °C rev-vdW-DF2 favours solid C after Ru(CH2CHCHCH2)(CO)3, by 1.00 eV an atom; and RuO2 after O2, by 0.70 eV an atom. The model keeps such atoms on top, for another dose to remove, so a real film may be less pure, or that solid. As the precursor lands, a ligand already lets go of much of its hold on the metal, so its binding includes that, and its first barriers aren't those of the whole molecule. Whether a search finds such a form is partly chance, and can make similar precursors' binding differ by over 2 eV. The precursor's carbon has no sink in the model's main runs, so any that stays shuts the face, and limits the growth by assumption. A lack of deposition by the precursor alone, or a window's upper end, is therefore no sign that it's stable. In the other limit, if its carbon can also become graphite with no barrier, which may be too easy, the precursor alone first goes on depositing at 250 °C in rev-vdW-DF2. Only bare C atoms and chains become graphite, so any other fragments can jam the face, and delay that by over 100 K. RuO2 leaves as fast as its vapour pressure in the model allows at 500 °C in RPBE. That rate is an upper bound, and the pressure can be several powers of ten off, so any etching, onset or end of growth there is unsure.", "rev-vdW-DF2": 300.0, "r²SCAN+rVV10": 300.0, "optB88-vdW": 200.0, "RPBE": 225.0}, {"member": "O2 and then CH3OH", "note": "With shared crowding, 0 K. The precursor's own deposition leaves 150 K of rev-vdW-DF2's window if its carbon can also become graphite with no barrier. At 250 °C rev-vdW-DF2 favours solid C after Ru(CH2CHCHCH2)(CO)3, by 0.99 eV an atom; and RuO2 after O2, by 0.72 eV an atom; and C after CH3OH, by 0.32 eV an atom. The model keeps such atoms on top, for another dose to remove, so a real film may be less pure, or that solid. As the precursor lands, a ligand already lets go of much of its hold on the metal, so its binding includes that, and its first barriers aren't those of the whole molecule. Whether a search finds such a form is partly chance, and can make similar precursors' binding differ by over 2 eV. The precursor's carbon has no sink in the model's main runs, so any that stays shuts the face, and limits the growth by assumption. A lack of deposition by the precursor alone, or a window's upper end, is therefore no sign that it's stable. In the other limit, if its carbon can also become graphite with no barrier, which may be too easy, the precursor alone first goes on depositing at 250 °C in rev-vdW-DF2. Only bare C atoms and chains become graphite, so any other fragments can jam the face, and delay that by over 100 K. RuO2 leaves as fast as its vapour pressure in the model allows at 500 °C in RPBE. That rate is an upper bound, and the pressure can be several powers of ten off, so any etching, onset or end of growth there is unsure.", "rev-vdW-DF2": 325.0, "r²SCAN+rVV10": 325.0, "optB88-vdW": 200.0, "RPBE": 225.0}, {"member": "O2 and then H2", "note": "With shared crowding, 0 K. The precursor's own deposition leaves 150 K of rev-vdW-DF2's window if its carbon can also become graphite with no barrier. At 250 °C rev-vdW-DF2 favours solid C after Ru(CH2CHCHCH2)(CO)3, by 0.99 eV an atom; and RuO2 after O2, by 0.72 eV an atom. The model keeps such atoms on top, for another dose to remove, so a real film may be less pure, or that solid. As the precursor lands, a ligand already lets go of much of its hold on the metal, so its binding includes that, and its first barriers aren't those of the whole molecule. Whether a search finds such a form is partly chance, and can make similar precursors' binding differ by over 2 eV. The precursor's carbon has no sink in the model's main runs, so any that stays shuts the face, and limits the growth by assumption. A lack of deposition by the precursor alone, or a window's upper end, is therefore no sign that it's stable. In the other limit, if its carbon can also become graphite with no barrier, which may be too easy, the precursor alone first goes on depositing at 250 °C in rev-vdW-DF2. Only bare C atoms and chains become graphite, so any other fragments can jam the face, and delay that by over 100 K. RuO2 leaves as fast as its vapour pressure in the model allows at 500 °C in RPBE. That rate is an upper bound, and the pressure can be several powers of ten off, so any etching, onset or end of growth there is unsure.", "rev-vdW-DF2": 325.0, "r²SCAN+rVV10": 275.0, "optB88-vdW": 200.0, "RPBE": 225.0}, {"member": "O2 and then NH3", "note": "With shared crowding, 0 K. The precursor's own deposition leaves 125 K of rev-vdW-DF2's window if its carbon can also become graphite with no barrier. At 275 °C rev-vdW-DF2 favours solid C after Ru(CH2CHCHCH2)(CO)3, by 1.00 eV an atom; and RuO2 after O2, by 0.70 eV an atom; and RuO2 after NH3, by 0.45 eV an atom. The model keeps such atoms on top, for another dose to remove, so a real film may be less pure, or that solid. As the precursor lands, a ligand already lets go of much of its hold on the metal, so its binding includes that, and its first barriers aren't those of the whole molecule. Whether a search finds such a form is partly chance, and can make similar precursors' binding differ by over 2 eV. The precursor's carbon has no sink in the model's main runs, so any that stays shuts the face, and limits the growth by assumption. A lack of deposition by the precursor alone, or a window's upper end, is therefore no sign that it's stable. In the other limit, if its carbon can also become graphite with no barrier, which may be too easy, the precursor alone first goes on depositing at 250 °C in rev-vdW-DF2. Only bare C atoms and chains become graphite, so any other fragments can jam the face, and delay that by over 100 K. RuO2 leaves as fast as its vapour pressure in the model allows at 500 °C in RPBE. That rate is an upper bound, and the pressure can be several powers of ten off, so any etching, onset or end of growth there is unsure.", "rev-vdW-DF2": 300.0, "r²SCAN+rVV10": 275.0, "optB88-vdW": 200.0, "RPBE": 225.0}, {"member": "O3", "note": "With shared crowding, 0 K. The precursor's own deposition leaves 125 K of rev-vdW-DF2's window if its carbon can also become graphite with no barrier. At 275 °C rev-vdW-DF2 favours solid C after Ru(CH2CHCHCH2)(CO)3, by 1.00 eV an atom; and RuO2 after O3, by 0.82 eV an atom. The model keeps such atoms on top, for another dose to remove, so a real film may be less pure, or that solid. As the precursor lands, a ligand already lets go of much of its hold on the metal, so its binding includes that, and its first barriers aren't those of the whole molecule. Whether a search finds such a form is partly chance, and can make similar precursors' binding differ by over 2 eV. The precursor's carbon has no sink in the model's main runs, so any that stays shuts the face, and limits the growth by assumption. A lack of deposition by the precursor alone, or a window's upper end, is therefore no sign that it's stable. In the other limit, if its carbon can also become graphite with no barrier, which may be too easy, the precursor alone first goes on depositing at 250 °C in rev-vdW-DF2. Only bare C atoms and chains become graphite, so any other fragments can jam the face, and delay that by over 100 K.", "rev-vdW-DF2": 300.0, "r²SCAN+rVV10": 300.0, "optB88-vdW": 200.0, "RPBE": 225.0}, {"member": "O3 and then H2", "note": "With shared crowding, 0 K. The precursor's own deposition leaves 150 K of rev-vdW-DF2's window if its carbon can also become graphite with no barrier. At 250 °C rev-vdW-DF2 favours solid C after Ru(CH2CHCHCH2)(CO)3, by 0.99 eV an atom; and RuO2 after O3, by 0.84 eV an atom. The model keeps such atoms on top, for another dose to remove, so a real film may be less pure, or that solid. As the precursor lands, a ligand already lets go of much of its hold on the metal, so its binding includes that, and its first barriers aren't those of the whole molecule. Whether a search finds such a form is partly chance, and can make similar precursors' binding differ by over 2 eV. The precursor's carbon has no sink in the model's main runs, so any that stays shuts the face, and limits the growth by assumption. A lack of deposition by the precursor alone, or a window's upper end, is therefore no sign that it's stable. In the other limit, if its carbon can also become graphite with no barrier, which may be too easy, the precursor alone first goes on depositing at 250 °C in rev-vdW-DF2. Only bare C atoms and chains become graphite, so any other fragments can jam the face, and delay that by over 100 K. At 100 °C in optB88-vdW the cycles don't settle, but swing, and their mean is given. Such swings need the model's uniform layer, and may not be real.", "rev-vdW-DF2": 325.0, "r²SCAN+rVV10": 275.0, "optB88-vdW": 200.0, "RPBE": 250.0}, {"member": "chd", "note": "As the precursor lands, a ligand already lets go of much of its hold on the metal, so its binding includes that, and its first barriers aren't those of the whole molecule. Whether a search finds such a form is partly chance, and can make similar precursors' binding differ by over 2 eV. The precursor's carbon has no sink in the model's main runs, so any that stays shuts the face, and limits the growth by assumption. A lack of deposition by the precursor alone, or a window's upper end, is therefore no sign that it's stable. In the other limit, if its carbon can also become graphite with no barrier, which may be too easy, the precursor alone first goes on depositing at 250 °C in rev-vdW-DF2. Only bare C atoms and chains become graphite, so any other fragments can jam the face, and delay that by over 100 K. At 375 °C in RPBE the cycles don't settle, but swing, and their mean is given. Such swings need the model's uniform layer, and may not be real.", "rev-vdW-DF2": 0.0, "r²SCAN+rVV10": 0.0, "optB88-vdW": 0.0, "RPBE": 0.0}], "agreement": {"margin": 25.0, "all methods but RPBE": {"on_each_member's_sign": {"agree": 8, "disagree": 0, "too_close_to_tell": 14}, "on_each_pair's_order": {"agree": 114, "disagree": 8, "too_close_to_tell": 109}}, "all methods": {"on_each_member's_sign": {"agree": 6, "disagree": 0, "too_close_to_tell": 16}, "on_each_pair's_order": {"agree": 96, "disagree": 8, "too_close_to_tell": 127}}, "r²SCAN+rVV10 against rev-vdW-DF2": {"on_each_member's_sign": {"agree": 8, "disagree": 0, "too_close_to_tell": 14}, "on_each_pair's_order": {"agree": 116, "disagree": 8, "too_close_to_tell": 107}, "mean_difference": 1.14, "mean_absolute_difference_as_percent_of_the_mean_size": 25.8, "mean_absolute_difference_in_changes_between_members_as_percent_of_their_mean_size": 30.1}, "optB88-vdW against rev-vdW-DF2": {"on_each_member's_sign": {"agree": 10, "disagree": 0, "too_close_to_tell": 12}, "on_each_pair's_order": {"agree": 146, "disagree": 0, "too_close_to_tell": 85}, "mean_difference": -31.8, "mean_absolute_difference_as_percent_of_the_mean_size": 33.7, "mean_absolute_difference_in_changes_between_members_as_percent_of_their_mean_size": 36.6}, "RPBE against rev-vdW-DF2": {"on_each_member's_sign": {"agree": 6, "disagree": 0, "too_close_to_tell": 16}, "on_each_pair's_order": {"agree": 96, "disagree": 0, "too_close_to_tell": 135}, "mean_difference": -37.5, "mean_absolute_difference_as_percent_of_the_mean_size": 37.1, "mean_absolute_difference_in_changes_between_members_as_percent_of_their_mean_size": 35.3}}}]}